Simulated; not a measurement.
{"formula": "Y6Pt2Sn", "space_group": "Immm", "property": "Bader charges", "method": {"name": "r²SCAN, with Bader's analysis of the density", "program": "our DFT code", "known_error": "In our tests on over 100 crystals, our DFT code's and VASP's mean charges of an element differed by 0.01 e in the median, and by about 0.3 e at most, in perchlorates, where our DFT code's match a calculation with all the electrons."}, "notes": ["Sites are numbered by element in the order of the structure's list, and are given only where an element's atoms differ by 0.05 e or more.", "A Bader charge is not an oxidation state: in a salt it's usually smaller, and in an alloy it also counts how the atoms share the space.", "Our own script averages the atoms' charges, and gives any maximum of the density on a bond between two like atoms of a non-metal or metalloid to those atoms.", "Electrons between the atoms, as in an electride, count as an atom's unless the density has a maximum there.", "The values leave out spin–orbit coupling."], "structure": {"cell": {"a": 9.429, "b": 9.758, "c": 10.568}, "sites": [["Y", "8l", 0, 0.2984, 0.2319], ["Y", "8m", 0.1937, 0, 0.1684], ["Y", "8n", 0.2948, 0.3188, 0], ["Pt", "4g", 0, 0.1595, 0], ["Pt", "4i", 0, 0, 0.3648], ["Sn", "2b", 0, 0.5, 0.5], ["Sn", "2d", 0.5, 0, 0.5]], "relaxed_in": "r²SCAN", "starting_structure": "a guess, made by putting other elements into a known structure and scaling its cell"}, "values": {"mean_charges_e": {"Y": 1.24, "Pt": -2.58, "Sn": -2.25}, "charges_of_unlike_sites_e": {"Y1": 0.9, "Y2": 1.36, "Y3": 1.45, "Pt1": -2.52, "Pt2": -2.64, "Sn1": -2.51, "Sn2": -2.0}, "mean_basin_volumes_Å3": {"Y": 21.4, "Pt": 34.6, "Sn": 45.8}}, "ground_state": {"method": "r²SCAN", "program": "our DFT code", "energy_above_hull_meV_per_atom": 64, "magnetic_order": "none"}, "run_times": {"this_property": ["Our DFT code, r²SCAN single point with Bader charges (18 atoms, 192 k-points): 24 s on 16 vCPUs (Intel Xeon)."]}}